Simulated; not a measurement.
{"series": "Reactions at a model of an oxygen vacancy, which is an Si–Si bond (silica, as Si(OH)3(Si(OH)3)), at its Si–Si(OH)3: [3+2] addition", "what_changes": "the molecule", "about": "These values are gathered from the members' own records, and the series may have further members that aren't given here. A pair of members is compared in the methods that have both. The methods disagree on it if two put it in opposite orders, each by more than any stated margin, and it's otherwise too close to tell if one is within that margin. Signs are counted likewise. A percentage is null where the mean size is within the margin. Agreement between methods doesn't show that they're right.", "quantities": [{"quantity": "the reaction's enthalpy at 298 K, in kJ/mol", "methods_and_checks": ["Single points in def2-TZVPD in PySCF, on ωB97X-D3(BJ) structures (or in a few cases ωB97X-V's) that the learned potential OrbMol-v2 proposed, with harmonic thermal terms. Each is one reaction of free molecules in the gas, which was listed by rule, and the pair may react faster in another way. Against measurements on small molecules, ωB97M-V missed three of our five marks. Its reaction enthalpies are off by 7 kJ/mol on average (8%) in 27 cases with no transition metal, which passed, and by 20 (24%) in 14 with one, which missed. Its 16 rates of abstraction are off threefold on average, which passed. Its 12 other rates are off twentyfold, and their changes between like cases by 106%, which missed. The worst are its only two of transition metals: Ti(NMe2)4 with NH3 is ten million times too slow, for no known reason, and Fe(CO)4 with H2, which changes spin, 20,000 times too fast. Its 20 activation energies are off by 7 kJ/mol (42%), which missed. In that order CCSD(T), which lacks that Ti case, is off by 6%, 16%, elevenfold, eightfold and 21%. Four more cases have no calculated rate. Nearly all the rates are of silanes and germanes, and none is of Mo, W, Ru, Rh or Ir, nor of an exchange between centres, a silylation, an addition to an oxo or a transfer of O. The second reactant is a small molecule that stands for one site of a surface, and its other groups only cap the bonds that would go on into the solid. It's free in the gas, so it lacks the solid's stiffness, crowding and neighbouring sites, and a cap that bends round and binds can set a value or a trend. Each molecule is taken as a monomer, though some dimerise, as many of Al's do. No site's model was checked against a measurement on a surface. So a small difference between two sites may be chance."], "members": [{"member": "MoO2Br2 + Si(OH)3(Si(OH)3) → Mo(OSi(OH)3)2Br2 (Mo(OSi(OH)3)2Br2 as a triplet)", "note": "In the product the new group has bent back and binds the metal again (Mo–O 2.28 Å, order 0.31), which lowers its enthalpy and entropy. A surface may not allow that, unless it's by a neighbouring group of the site itself.", "ωB97M-V": -333.1, "PW6B95-D3(BJ)": -303.9, "PBE0-D3(BJ)": -294.8, "r²SCAN-D4": -263.0}, {"member": "RuO4 + Si(OH)3(Si(OH)3) → RuO2(OSi(OH)3)2", "ωB97M-V": -546.4, "PW6B95-D3(BJ)": -496.0, "PBE0-D3(BJ)": -470.3, "r²SCAN-D4": -410.3}], "agreement": {"margin": 4.0, "all methods": {"on_each_member's_sign": {"agree": 2, "disagree": 0}, "on_each_pair's_order": {"agree": 1, "disagree": 0}}, "PW6B95-D3(BJ) against ωB97M-V": {"on_each_member's_sign": {"agree": 2, "disagree": 0}, "on_each_pair's_order": {"agree": 1, "disagree": 0}, "mean_difference": 39.8, "mean_absolute_difference_as_percent_of_the_mean_size": 9.1, "mean_absolute_difference_in_changes_between_members_as_percent_of_their_mean_size": 9.9}, "PBE0-D3(BJ) against ωB97M-V": {"on_each_member's_sign": {"agree": 2, "disagree": 0}, "on_each_pair's_order": {"agree": 1, "disagree": 0}, "mean_difference": 57.2, "mean_absolute_difference_as_percent_of_the_mean_size": 13.0, "mean_absolute_difference_in_changes_between_members_as_percent_of_their_mean_size": 17.7}, "r²SCAN-D4 against ωB97M-V": {"on_each_member's_sign": {"agree": 2, "disagree": 0}, "on_each_pair's_order": {"agree": 1, "disagree": 0}, "mean_difference": 103.0, "mean_absolute_difference_as_percent_of_the_mean_size": 23.4, "mean_absolute_difference_in_changes_between_members_as_percent_of_their_mean_size": 30.9}}}]}